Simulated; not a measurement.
{"series": "Local modes of N on a site of O paired with another defect, in Hf₀.₅Zr₀.₅O₂ in hafnia's polar orthorhombic form, with Hf and Zr in alternate (001) planes", "what_changes": "the partner, with the pair's charge", "about": "These values are gathered from the members' own records, and the series may have further members that aren't given here. A pair of members is compared in the methods that have both. The methods disagree on it if two put it in opposite orders, each by more than any stated margin, and it's otherwise too close to tell if one is within that margin. Signs are counted likewise. A percentage is null where the mean size is within the margin. Agreement between methods doesn't show that they're right.", "quantities": [{"quantity": "the harmonic wavenumber of the highest local vibrational mode of the defect's light atoms and their neighbours, in cm⁻¹", "methods_and_checks": ["Plane-wave PAW DFT in VASP, by finite displacements, in cells of 64 to 224 sites. Each method relaxes the defect itself, on one fixed lattice. A mode counts as local only outside the host's phonon bands, so a defect with none may still vibrate faster than one whose mode lies in a gap between them. Another method's value is for the mode that is highest in r²SCAN, though it may not be that method's own highest. It's r²SCAN's value times their ratio, which may be from a smaller cell or fewer k-points. A small v is a vacancy. For modes of heavier atoms, r²SCAN passed a check against 45 measured lines in semiconductors, with none in an oxide. It found no mode for one. Its harmonic values of the rest were 2.0% off on average and 9% at worst, and its changes between defects in one host were 8% off, with the right sign in 269 of the 270 that were over 3%. HSE06 was about 2% off, and PBEsol and RPBE 3 to 4% too low."], "members": [{"member": "N_O–v_O(+3)", "note": "In r²SCAN it lies 6% above the host's phonon bands, but so near them that the longest longitudinal optical waves, which the cell lacks, may reach it. The light atom with the largest share is N (52%), which is nearest to O at 1.51 Å and Hf at 2.17 Å.", "r²SCAN": 830.0, "HSE06": 891.0, "PBEsol": 841.0, "RPBE": 815.0}, {"member": "N_O–N_O(+3)", "note": "In r²SCAN it lies 145% above the host's phonon bands. The light atom with the largest share is N (52%), which is nearest to N at 1.17 Å and Hf at 2.25 Å.", "r²SCAN": 1924.0, "HSE06": 2037.0, "PBEsol": 1881.0, "RPBE": 1848.0}, {"member": "N_O–N_O(+4)", "note": "In r²SCAN it lies 181% above the host's phonon bands. The light atom with the largest share is N (51%), which is nearest to N at 1.12 Å and Hf at 2.37 Å.", "r²SCAN": 2203.0, "HSE06": 2346.0, "PBEsol": 2114.0, "RPBE": 2110.0}, {"member": "F_O–N_O(+2)", "note": "In r²SCAN it lies 2% above the host's phonon bands, but so near them that the longest longitudinal optical waves, which the cell lacks, may reach it. The light atom with the largest share is N (40%), which is nearest to O at 1.55 Å and Zr at 2.17 Å. Its form may be metastable in r²SCAN.", "r²SCAN": 798.0, "HSE06": 853.0, "PBEsol": 803.0, "RPBE": 782.0}, {"member": "Mg_Hf–N_O(+2)", "note": "In r²SCAN it lies 45% above the host's phonon bands. The light atom with the largest share is N (60%), which is nearest to O at 1.35 Å and O at 1.37 Å.", "r²SCAN": 1133.0, "HSE06": 1214.0, "PBEsol": 1120.0, "RPBE": 1093.0}, {"member": "Mg_Hf–N_O(+3)", "note": "In r²SCAN it lies 66% above the host's phonon bands. The light atom with the largest share is N (55%), which is nearest to O at 1.26 Å and O at 1.27 Å.", "r²SCAN": 1302.0, "HSE06": 1426.0, "PBEsol": 1273.0, "RPBE": 1241.0}, {"member": "Mg_Hf–N_O(-1)", "note": "In r²SCAN it lies 4% above the host's phonon bands, but so near them that the longest longitudinal optical waves, which the cell lacks, may reach it. The light atom with the largest share is N (61%), which is nearest to O at 1.52 Å and Hf at 2.11 Å.", "r²SCAN": 813.0, "HSE06": 897.0, "PBEsol": 836.0, "RPBE": 788.0}, {"member": "Al_Hf–N_O(+1)", "note": "In r²SCAN it lies 19% above the host's phonon bands. The light atom with the largest share is N (48%), which is nearest to O at 1.42 Å and Al at 1.92 Å.", "r²SCAN": 929.0, "HSE06": 1008.0, "PBEsol": 951.0, "RPBE": 913.0}, {"member": "Al_Hf–N_O(+3)", "note": "In r²SCAN it lies 49% above the host's phonon bands. The light atom with the largest share is N (58%), which is nearest to O at 1.34 Å and O at 1.35 Å.", "r²SCAN": 1171.0, "HSE06": 1247.0, "PBEsol": 1148.0, "RPBE": 1122.0}, {"member": "Al_Zr–N_O(+1)", "note": "In r²SCAN it lies 17% above the host's phonon bands. The light atom with the largest share is N (49%), which is nearest to O at 1.42 Å and Al at 1.93 Å.", "r²SCAN": 919.0, "HSE06": 1001.0, "PBEsol": 942.0, "RPBE": 904.0}, {"member": "Al_Zr–N_O(+3)", "note": "In r²SCAN it lies 48% above the host's phonon bands. The light atom with the largest share is N (59%), which is nearest to O at 1.34 Å and O at 1.36 Å.", "r²SCAN": 1156.0, "HSE06": 1237.0, "PBEsol": 1137.0, "RPBE": 1113.0}, {"member": "N_O–Si_Hf(+2)", "note": "In r²SCAN it lies 36% above the host's phonon bands. The light atom with the largest share is N (47%), which is nearest to O at 1.37 Å and Si at 1.80 Å.", "r²SCAN": 1063.0, "HSE06": 1155.0, "PBEsol": 1077.0, "RPBE": 1035.0}, {"member": "N_O–Si_Hf(+3)", "note": "In r²SCAN it lies 23% above the host's phonon bands. The light atom with the largest share is N (62%), which is nearest to O at 1.46 Å and O at 1.47 Å.", "r²SCAN": 964.0, "HSE06": 1027.0, "PBEsol": 950.0, "RPBE": 929.0}, {"member": "N_O–Si_Hf(-1)", "note": "In r²SCAN it lies 28% above the host's phonon bands. The light atom with the largest share is N (59%), which is nearest to Si at 1.67 Å and Zr at 2.21 Å.", "r²SCAN": 1004.0, "HSE06": 1007.0, "PBEsol": 976.0, "RPBE": 992.0}, {"member": "N_O–Sc_Hf(+1)", "note": "In r²SCAN it lies 22% above the host's phonon bands. The light atom with the largest share is N (53%), which is nearest to O at 1.40 Å and Sc at 2.09 Å.", "r²SCAN": 958.0, "HSE06": 1039.0, "PBEsol": 985.0, "RPBE": 943.0}, {"member": "N_O–Sc_Hf(+2)", "note": "In r²SCAN it lies 19% above the host's phonon bands. The light atom with the largest share is N (64%), which is nearest to O at 1.46 Å and O at 1.47 Å.", "r²SCAN": 932.0, "HSE06": 991.0, "PBEsol": 934.0, "RPBE": 909.0}, {"member": "N_O–Sc_Hf(+3)", "note": "In r²SCAN it lies 43% above the host's phonon bands. The light atom with the largest share is N (61%), which is nearest to O at 1.35 Å and O at 1.37 Å.", "r²SCAN": 1121.0, "HSE06": 1203.0, "PBEsol": 1105.0, "RPBE": 1080.0}, {"member": "N_O–Sc_Hf(0)", "note": "In r²SCAN it lies 2% above the host's phonon bands, but so near them that the longest longitudinal optical waves, which the cell lacks, may reach it. The light atom with the largest share is N (51%), which is nearest to O at 1.52 Å and Hf at 2.13 Å.", "r²SCAN": 800.0, "PBEsol": 823.0, "RPBE": 782.0}, {"member": "N_O–Ti_Hf(+1)", "note": "In r²SCAN it lies 5% above the host's phonon bands, but so near them that the longest longitudinal optical waves, which the cell lacks, may reach it. The light atom with the largest share is N (52%), which is nearest to O at 1.50 Å and Ti at 2.08 Å.", "r²SCAN": 825.0, "HSE06": 894.0, "PBEsol": 843.0, "RPBE": 805.0}, {"member": "N_O–Ti_Hf(+3)", "note": "In r²SCAN it lies 20% above the host's phonon bands. The light atom with the largest share is N (60%), which is nearest to O at 1.44 Å and O at 1.45 Å.", "r²SCAN": 943.0, "HSE06": 1002.0, "PBEsol": 946.0, "RPBE": 922.0}, {"member": "Ga_Hf–N_O(+1)", "note": "In r²SCAN it lies 27% above the host's phonon bands. The light atom with the largest share is N (50%), which is nearest to O at 1.39 Å and Ga at 1.92 Å.", "r²SCAN": 996.0, "HSE06": 1074.0, "PBEsol": 1015.0, "RPBE": 981.0}, {"member": "Ga_Hf–N_O(+2)", "note": "In r²SCAN it lies 21% above the host's phonon bands. The light atom with the largest share is N (60%), which is nearest to O at 1.43 Å and O at 1.47 Å.", "r²SCAN": 945.0, "HSE06": 1011.0, "PBEsol": 940.0, "RPBE": 918.0}, {"member": "Ga_Hf–N_O(+3)", "note": "In r²SCAN it lies 57% above the host's phonon bands. The light atom with the largest share is N (56%), which is nearest to O at 1.31 Å and O at 1.36 Å.", "r²SCAN": 1227.0, "HSE06": 1323.0, "PBEsol": 1199.0, "RPBE": 1163.0}, {"member": "N_O–Sr_Hf(+1)", "note": "In r²SCAN it lies 17% above the host's phonon bands. The light atom with the largest share is N (57%), which is nearest to O at 1.47 Å and O at 1.47 Å.", "r²SCAN": 915.0, "HSE06": 972.0, "PBEsol": 900.0, "RPBE": 890.0}, {"member": "N_O–Sr_Hf(+2)", "note": "In r²SCAN it lies 46% above the host's phonon bands. The light atom with the largest share is N (59%), which is nearest to O at 1.34 Å and O at 1.36 Å.", "r²SCAN": 1141.0, "HSE06": 1221.0, "PBEsol": 1125.0, "RPBE": 1096.0}, {"member": "N_O–Sr_Hf(-1)", "note": "In r²SCAN it lies 3% above the host's phonon bands, but so near them that the longest longitudinal optical waves, which the cell lacks, may reach it. The light atom with the largest share is N (44%), which is nearest to O at 1.53 Å and Zr at 2.11 Å.", "r²SCAN": 807.0, "HSE06": 864.0, "PBEsol": 819.0, "RPBE": 792.0}, {"member": "N_O–Sr_Hf(0)", "note": "In r²SCAN it lies 29% above the host's phonon bands. The light atom with the largest share is N (53%), which is nearest to O at 1.39 Å and Hf at 2.17 Å.", "r²SCAN": 1012.0, "HSE06": 1088.0, "PBEsol": 1019.0, "RPBE": 992.0}, {"member": "N_O–Y_Hf(+2)", "note": "In r²SCAN it lies 20% above the host's phonon bands. The light atom with the largest share is N (65%), which is nearest to O at 1.46 Å and O at 1.47 Å.", "r²SCAN": 939.0, "HSE06": 999.0, "PBEsol": 938.0, "RPBE": 914.0}, {"member": "N_O–Y_Hf(+3)", "note": "In r²SCAN it lies 44% above the host's phonon bands. The light atom with the largest share is N (56%), which is nearest to O at 1.34 Å and O at 1.36 Å.", "r²SCAN": 1132.0, "HSE06": 1220.0, "PBEsol": 1106.0, "RPBE": 1089.0}, {"member": "N_O–Y_Hf(0)", "note": "In r²SCAN it lies 5% above the host's phonon bands, but so near them that the longest longitudinal optical waves, which the cell lacks, may reach it. The light atom with the largest share is N (57%), which is nearest to O at 1.53 Å and Zr at 2.13 Å.", "r²SCAN": 823.0, "HSE06": 886.0, "PBEsol": 837.0, "RPBE": 806.0}, {"member": "N_O–Y_Zr(+1)", "note": "In r²SCAN it lies 34% above the host's phonon bands. The light atom with the largest share is N (56%), which is nearest to O at 1.38 Å and Hf at 2.16 Å.", "r²SCAN": 1051.0, "HSE06": 1148.0, "PBEsol": 1068.0, "RPBE": 1022.0}, {"member": "N_O–Y_Zr(+2)", "note": "In r²SCAN it lies 20% above the host's phonon bands. The light atom with the largest share is N (66%), which is nearest to O at 1.46 Å and O at 1.48 Å. Its form may be metastable in r²SCAN.", "r²SCAN": 937.0, "HSE06": 998.0, "PBEsol": 937.0, "RPBE": 913.0}, {"member": "N_O–Y_Zr(+3)", "note": "In r²SCAN it lies 45% above the host's phonon bands. The light atom with the largest share is N (57%), which is nearest to O at 1.34 Å and O at 1.36 Å.", "r²SCAN": 1137.0, "HSE06": 1225.0, "PBEsol": 1110.0, "RPBE": 1091.0}, {"member": "N_O–Y_Zr(0)", "note": "In r²SCAN it lies 3% above the host's phonon bands, but so near them that the longest longitudinal optical waves, which the cell lacks, may reach it. The light atom with the largest share is N (58%), which is nearest to O at 1.55 Å and Hf at 2.13 Å.", "r²SCAN": 810.0, "HSE06": 868.0, "PBEsol": 820.0, "RPBE": 793.0}, {"member": "La_Hf–N_O(+2)", "note": "In r²SCAN it lies 23% above the host's phonon bands. The light atom with the largest share is N (55%), which is nearest to O at 1.44 Å and O at 1.45 Å.", "r²SCAN": 967.0, "HSE06": 1021.0, "PBEsol": 956.0, "RPBE": 937.0}, {"member": "La_Hf–N_O(0)", "note": "In r²SCAN it lies 4% above the host's phonon bands, but so near them that the longest longitudinal optical waves, which the cell lacks, may reach it. The light atom with the largest share is N (49%), which is nearest to O at 1.52 Å and Zr at 2.13 Å.", "r²SCAN": 813.0, "HSE06": 877.0, "PBEsol": 824.0, "RPBE": 793.0}, {"member": "La_Zr–N_O(+2)", "note": "In r²SCAN it lies 19% above the host's phonon bands. The light atom with the largest share is N (65%), which is nearest to O at 1.47 Å and O at 1.47 Å.", "r²SCAN": 936.0, "HSE06": 998.0, "PBEsol": 935.0, "RPBE": 912.0}, {"member": "La_Zr–N_O(0)", "note": "In r²SCAN it lies 2% above the host's phonon bands, but so near them that the longest longitudinal optical waves, which the cell lacks, may reach it. The light atom with the largest share is N (53%), which is nearest to O at 1.53 Å and Zr at 2.12 Å.", "r²SCAN": 799.0, "HSE06": 858.0, "PBEsol": 805.0, "RPBE": 772.0}, {"member": "N_O–Ta_Hf(+2)", "note": "In r²SCAN it lies 4% above the host's phonon bands, but so near them that the longest longitudinal optical waves, which the cell lacks, may reach it. The light atom with the largest share is N (44%), which is nearest to O at 1.54 Å and Ta at 2.12 Å.", "r²SCAN": 814.0, "HSE06": 869.0, "PBEsol": 819.0, "RPBE": 795.0}, {"member": "N_O–Ta_Hf(-2)", "note": "In r²SCAN no such mode was found."}, {"member": "N_O–Ta_Hf(0)", "note": "In r²SCAN it lies 2% above the host's phonon bands, but so near them that the longest longitudinal optical waves, which the cell lacks, may reach it. The light atom with the largest share is N (50%), which is nearest to Ta at 1.98 Å and Zr at 2.12 Å.", "r²SCAN": 798.0, "HSE06": 806.0, "PBEsol": 774.0, "RPBE": 783.0}, {"member": "N_O–W_Hf(+1)", "note": "In r²SCAN it lies 26% above the host's phonon bands. The light atom with the largest share is N (88%), which is nearest to W at 1.76 Å and Hf at 2.30 Å.", "r²SCAN": 989.0, "HSE06": 1021.0, "PBEsol": 959.0, "RPBE": 967.0}, {"member": "N_O–W_Hf(+3)", "note": "In r²SCAN it lies 16% above the host's phonon bands. The light atom with the largest share is N (81%), which is nearest to O at 1.46 Å and W at 1.86 Å. Its form may be metastable in r²SCAN.", "r²SCAN": 910.0, "HSE06": 948.0, "PBEsol": 901.0, "RPBE": 894.0}, {"member": "N_O–W_Hf(0)", "note": "In r²SCAN it lies 23% above the host's phonon bands. The light atom with the largest share is N (87%), which is nearest to W at 1.78 Å and Hf at 2.25 Å.", "r²SCAN": 967.0, "HSE06": 991.0, "PBEsol": 936.0, "RPBE": 944.0}], "agreement": {"margin": 10.0, "all methods": {"on_each_member's_sign": {"agree": 43, "disagree": 0}, "on_each_pair's_order": {"agree": 784, "disagree": 13, "too_close_to_tell": 106}}, "PBEsol against r²SCAN": {"on_each_member's_sign": {"agree": 43, "disagree": 0}, "on_each_pair's_order": {"agree": 804, "disagree": 3, "too_close_to_tell": 96}, "mean_difference": -5.26, "mean_absolute_difference_as_percent_of_the_mean_size": 1.8, "mean_absolute_difference_in_changes_between_members_as_percent_of_their_mean_size": 10.5}, "RPBE against r²SCAN": {"on_each_member's_sign": {"agree": 43, "disagree": 0}, "on_each_pair's_order": {"agree": 824, "disagree": 0, "too_close_to_tell": 79}, "mean_difference": -29.5, "mean_absolute_difference_as_percent_of_the_mean_size": 2.9, "mean_absolute_difference_in_changes_between_members_as_percent_of_their_mean_size": 7.5}, "HSE06 against r²SCAN": {"on_each_member's_sign": {"agree": 42, "disagree": 0}, "on_each_pair's_order": {"agree": 766, "disagree": 8, "too_close_to_tell": 87}, "mean_difference": 69.2, "mean_absolute_difference_as_percent_of_the_mean_size": 6.8, "mean_absolute_difference_in_changes_between_members_as_percent_of_their_mean_size": 11.9}}}]}